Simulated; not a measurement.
{"series": "Local modes of O on a site of C paired with another defect, in diamond", "what_changes": "the partner, with the pair's charge", "about": "These values are gathered from the members' own records, and the series may have further members that aren't given here. A pair of members is compared in the methods that have both. The methods disagree on it if two put it in opposite orders, each by more than any stated margin, and it's otherwise too close to tell if one is within that margin. Signs are counted likewise. A percentage is null where the mean size is within the margin. Agreement between methods doesn't show that they're right.", "quantities": [{"quantity": "the harmonic wavenumber of the highest local vibrational mode of the defect's light atoms and their neighbours, in cm⁻¹", "methods_and_checks": ["Plane-wave PAW DFT in VASP, by finite displacements, in cells of 64 to 224 sites. Each method relaxes the defect itself, on one fixed lattice. A mode counts as local only outside the host's phonon bands, so a defect with none may still vibrate faster than one whose mode lies in a gap between them. Another method's value is for the mode that is highest in r²SCAN, though it may not be that method's own highest. It's r²SCAN's value times their ratio, which may be from a smaller cell or fewer k-points. A small v is a vacancy. For modes of heavier atoms, r²SCAN passed a check against 45 measured lines in semiconductors, with none in an oxide. It found no mode for one. Its harmonic values of the rest were 2.0% off on average and 9% at worst, and its changes between defects in one host were 8% off, with the right sign in 269 of the 270 that were over 3%. HSE06 was about 2% off, and PBEsol and RPBE 3 to 4% too low."], "members": [{"member": "O_C–O_C(+1)", "note": "In r²SCAN no such mode was found."}, {"member": "O_C–O_C(-1)", "note": "In r²SCAN no such mode was found."}, {"member": "O_C–O_C(-2)", "note": "In r²SCAN no such mode was found."}, {"member": "Mg_C–O_C(-1)", "note": "In r²SCAN no such mode was found."}, {"member": "Mg_C–O_C(-2)", "note": "In r²SCAN no such mode was found."}, {"member": "Mg_C–O_C(0)", "note": "In r²SCAN no such mode was found. Its spin is undecided. A small gap between its levels may soften it."}, {"member": "Al_C–O_C(-1)", "note": "In r²SCAN no such mode was found."}, {"member": "Al_C–O_C(-2)", "note": "In r²SCAN it lies 15% above the host's phonon bands. The light atom with the largest share is O (47%), which is nearest to C at 1.29 Å and Al at 1.63 Å.", "r²SCAN": 1549.0, "HSE06": 1575.0, "PBEsol": 1511.0, "RPBE": 1514.0}, {"member": "Al_C–O_C(0)", "note": "In r²SCAN no such mode was found."}, {"member": "O_C–S_C(+1)", "note": "In r²SCAN no such mode was found."}, {"member": "Ge_C–O_C(-1)", "note": "In r²SCAN it lies 9% above the host's phonon bands. The light atom with the largest share is O (38%), which is nearest to C at 1.30 Å and Ge at 1.70 Å. With a lower form at another charge, this charge is never the lowest in HSE06, at any Fermi level in the gap.", "r²SCAN": 1464.0, "HSE06": 1501.0, "RPBE": 1418.0}, {"member": "Ge_C–O_C(-2)", "note": "In r²SCAN it lies 29% above the host's phonon bands. The light atom with the largest share is O (53%), which is nearest to C at 1.28 Å and C at 1.30 Å. Its name may not fit its structure.", "r²SCAN": 1735.0, "HSE06": 1775.0, "PBEsol": 1713.0, "RPBE": 1706.0}, {"member": "Ge_C–O_C(0)", "note": "In r²SCAN no such mode was found."}, {"member": "As_C–O_C(+1)", "note": "In r²SCAN no such mode was found."}, {"member": "O_C–Sn_C(+1)", "note": "In r²SCAN no such mode was found."}, {"member": "O_C–Sn_C(-1)", "note": "In r²SCAN it lies 26% above the host's phonon bands. The light atom with the largest share is O (52%), which is nearest to C at 1.29 Å and C at 1.31 Å. Its name may not fit its structure.", "r²SCAN": 1699.0, "HSE06": 1738.0, "PBEsol": 1677.0, "RPBE": 1670.0}, {"member": "O_C–Sn_C(-2)", "note": "In r²SCAN it lies 27% above the host's phonon bands. The light atom with the largest share is O (52%), which is nearest to C at 1.29 Å and C at 1.31 Å. Its name may not fit its structure.", "r²SCAN": 1710.0, "HSE06": 1749.0, "PBEsol": 1688.0, "RPBE": 1680.0}, {"member": "O_C–Sn_C(0)", "note": "In r²SCAN no such mode was found."}], "agreement": {"margin": 10.0, "all methods": {"on_each_member's_sign": {"agree": 5, "disagree": 0}, "on_each_pair's_order": {"agree": 9, "disagree": 0, "too_close_to_tell": 1}}, "HSE06 against r²SCAN": {"on_each_member's_sign": {"agree": 5, "disagree": 0}, "on_each_pair's_order": {"agree": 10, "disagree": 0}, "mean_difference": 36.2, "mean_absolute_difference_as_percent_of_the_mean_size": 2.2, "mean_absolute_difference_in_changes_between_members_as_percent_of_their_mean_size": 4.3}, "RPBE against r²SCAN": {"on_each_member's_sign": {"agree": 5, "disagree": 0}, "on_each_pair's_order": {"agree": 9, "disagree": 0, "too_close_to_tell": 1}, "mean_difference": -33.8, "mean_absolute_difference_as_percent_of_the_mean_size": 2.1, "mean_absolute_difference_in_changes_between_members_as_percent_of_their_mean_size": 5.7}, "PBEsol against r²SCAN": {"on_each_member's_sign": {"agree": 4, "disagree": 0}, "on_each_pair's_order": {"agree": 6, "disagree": 0}, "mean_difference": -26.0, "mean_absolute_difference_as_percent_of_the_mean_size": 1.6, "mean_absolute_difference_in_changes_between_members_as_percent_of_their_mean_size": 8.4}}}]}